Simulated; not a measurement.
{"formula": "LiLa3GeS7", "space_group": "P6_3", "property": "elastic stiffness", "method": {"name": "r²SCAN, from the stresses under strains of about 1% with the atoms relaxed, at 0 K", "program": "dft", "known_error": "In our tests of r²SCAN on semiconductors and insulators without moments, the bulk modulus was typically 6% from the measured one (167 crystals), and the shear modulus 4%, mostly too high (57)."}, "notes": ["The constants are the independent ones, in Voigt's notation, with x along a and y in the plane of a and b.", "The first three moduli are a polycrystal's, as Hill's means of Reuss's and Voigt's bounds, and they give the sound speeds and the Debye temperature. The hydrostatic bulk modulus is a single crystal's, in the limit of zero pressure. The minimum conductivity is Cahill's estimate of what vibrations alone would carry in the same solid fully disordered, at high temperature, and isn't the crystal's.", "An elastically stable crystal can still have unstable vibrations.", "The remaining notes are on the crystal's structure and ground state.", "The gap in r²SCAN is typically 20 to 30% too narrow, by our tests."], "values": {"bulk_modulus_GPa": 63.8, "shear_modulus_GPa": 33.6, "young_modulus_GPa": 85.8, "poisson_ratio": 0.28, "elastically_stable": true, "elastic_constants_GPa": {"C11": 106, "C12": 38.0, "C13": 47.2, "C33": 96.4, "C44": 38.7}, "density_g_per_cm3": 4.37, "hydrostatic_bulk_modulus_GPa": 63.8, "bulk_modulus_bounds_GPa": [63.8, 63.8], "shear_modulus_bounds_GPa": [33.2, 34.1], "universal_anisotropy_index": 0.14, "bulk_over_shear_modulus": 1.9, "young_moduli_along_x_y_z_GPa": [80.6, 80.6, 65.5], "linear_compressibilities_along_x_y_z_per_TPa": [5.2, 5.2, 5.28], "longitudinal_sound_speed_km_per_s": 4.98, "transverse_sound_speed_km_per_s": 2.77, "mean_sound_speed_km_per_s": 3.09, "debye_temperature_K": 324, "minimum_lattice_thermal_conductivity_W_per_m_K": 0.73}, "measured": ["Measured: density 4.442 g/cm³ (hexagonal, X-ray density)."], "structure": {"cell": {"a": 10.391, "c": 5.853}, "sites": [["Li", "2a", 0, 0, 0], ["La", "6c", 0.1258, 0.3569, 0.259], ["Ge", "2b", "1/3", "2/3", 0.8426], ["S", "2b", "1/3", "2/3", 0.4703], ["S", "6c", 0.0853, 0.2423, 0.7408], ["S", "6c", 0.1086, 0.5872, 0.9906]], "relaxed_in": "r²SCAN", "starting_structure": "a guess, made by putting other elements into another crystal's structure, and relaxing or resizing it with learned potentials"}, "ground_state": {"method": "r²SCAN", "program": "dft", "energy_above_hull_meV_per_atom": 0, "magnetic_order": "none"}, "run_times": {"this_property": ["r²SCAN relaxation in a fixed cell for the elastic constants, 5 runs (24 atoms, 45 k-points): from 19 s (3 steps) to 1.8 min (5 steps) on 16 vCPUs (Intel Xeon), summing to 4.4 min."]}}